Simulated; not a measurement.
{"title": "Ordered monolayers of R–OH (R = butyl) on bare Ir(111)", "method": "Plane-wave PAW DFT in VASP 6.6.1, at 0 K with no vibrations. rev-vdW-DF2 relaxed the structures, and r²SCAN+rVV10, optB88-vdW and BEEF-vdW are single points on those. The three vdW-DFs use VASP's recommended PAW datasets at 500 eV, and r²SCAN+rVV10 harder ones at 600 eV. The single points have real-space projectors, a dipole correction and on a metal a finer mesh of k-points than the relaxations. Smearing is Gaussian, of 0.15 eV on a metal and otherwise 0.03, and energies are extrapolated to none. At each density, rigid molecules with extended chains were packed from random starts, the learned potential PET-MAD-S with D3 relaxed and varied the best of those, and DFT relaxed the lowest few. The free molecule is the lowest of up to four conformers, with its chain extended. Where a layer seemed to lie too high it had a further start, which was built from a like layer with another tail or on a like face, or came from a longer search on the potential.", "known_errors": "This kind of calculation missed our marks against measured monolayers, each of which was compared at its measured density, or else at the one with the lowest energy per molecule. For 33 layers the change of work function was off by 0.5 to 0.6 eV (69 to 87%, by the functional), mostly too negative, which is about as poor as guessing one value. Only 8 of those were measured from a clean face, and there rev-vdW-DF2 was off by 0.4 eV (56%). The tilts of 22 were off by 23° (109%), mostly too large. The thicknesses of 13 were off by 18%, and the densities of 18 by 19%, both mostly too small. The energies are unchecked. A second, harder search of 55 random layers found a packing over 0.1 eV lower for 3 of them, by up to 0.3 eV (16%). It moved their changes of work function, which depend strongly on the packing, by about 0.14 eV (12%) on average, and by up to 1.6 eV. Finer k-points moved 16 layers' energies by at most 0.02 eV (0.3% on average). The layer is a perfect crystal with at most three molecules in its cell, on a flat face. So small a cell can space the heads unevenly, which overstates a layer's crowding. A real layer has disordered chains, domains and pinholes, and may rebuild the face, as thiolates do on Cu, Ag and Au by binding adatoms. The search started from the stated form of the head, with acidic protons free to move, so another form may be lower. No barrier to forming the layer, or to its falling apart, was calculated. The energies leave out the entropy that a gas loses on binding, and any solvent, so they don't by themselves say which density forms. ", "face": {"name": "bare Ir(111)", "made": "The slab was cut from the bulk crystal, with 4 atomic layers. The lowest 2 are held at the bulk's places. It keeps the lattice constants of r²SCAN+rVV10, and was relaxed again in each layer's own cell."}, "molecule": {"formula": "C₄H₁₀O", "smiles": "OCCCC", "R": "butyl"}, "equation": "R–OH → RO* + ½ H₂", "notation": "* marks what is on the face, and a negative energy is downhill from the clean face and the gas. A tilt is from the face's normal, and the thickness runs from the clean face's highest atom to each molecule's highest, both other than H, and is averaged over the cell's molecules. The change of work function is that of the vacuum level over the face, against that under the slab.", "layers": [{"molecules_per_nm²": 5.24, "area_per_molecule_Å²": 19.1, "molecules_in_the_cell": 1, "k_points": "10×10", "energy_per_area_in_rev-vdW-DF2_eV_per_nm²": -1.6, "change_of_work_function_eV": {"rev-vdW-DF2": -1.33, "r²SCAN+rVV10": -1.26, "optB88-vdW": -1.25, "BEEF-vdW": -1.11}, "work_function_of_the_clean_slab_eV": {"rev-vdW-DF2": 5.79, "r²SCAN+rVV10": 5.64, "optB88-vdW": 5.77, "BEEF-vdW": 5.72}, "tilt_of_each_tail_degrees": [30], "thickness_Å": 6.1, "gauche_bonds_within_the_cell's_tails": 0, "each_molecule's_bonds_to_the_face_Å": ["O–Ir 2.01"], "packings_relaxed_with_the_potential": 49, "DFT's_other_packings_above_it_eV_per_molecule": [0.0, 0.1]}, {"molecules_per_nm²": 4.49, "area_per_molecule_Å²": 22.3, "molecules_in_the_cell": 2, "k_points": "5×9", "energy_per_area_in_rev-vdW-DF2_eV_per_nm²": -1.3, "change_of_work_function_eV": {"rev-vdW-DF2": -1.27, "r²SCAN+rVV10": -1.22, "optB88-vdW": -1.2, "BEEF-vdW": -1.07}, "work_function_of_the_clean_slab_eV": {"rev-vdW-DF2": 5.79, "r²SCAN+rVV10": 5.64, "optB88-vdW": 5.77, "BEEF-vdW": 5.72}, "tilt_of_each_tail_degrees": [35, 49], "thickness_Å": 5.7, "gauche_bonds_within_the_cell's_tails": 0, "each_molecule's_bonds_to_the_face_Å": ["O–Ir 2.02", "O–Ir 2.03"], "packings_relaxed_with_the_potential": 76, "DFT's_other_packings_above_it_eV_per_molecule": [0.01, 0.07]}, {"molecules_per_nm²": 3.93, "area_per_molecule_Å²": 25.5, "molecules_in_the_cell": 1, "k_points": "8×9", "energy_per_area_in_rev-vdW-DF2_eV_per_nm²": -1.2, "change_of_work_function_eV": {"rev-vdW-DF2": -1.1, "r²SCAN+rVV10": -1.05, "optB88-vdW": -1.04, "BEEF-vdW": -0.92}, "work_function_of_the_clean_slab_eV": {"rev-vdW-DF2": 5.78, "r²SCAN+rVV10": 5.64, "optB88-vdW": 5.77, "BEEF-vdW": 5.71}, "tilt_of_each_tail_degrees": [60], "thickness_Å": 4.9, "gauche_bonds_within_the_cell's_tails": 0, "each_molecule's_bonds_to_the_face_Å": ["O–Ir 2.00"], "packings_relaxed_with_the_potential": 54, "DFT's_other_packings_above_it_eV_per_molecule": [0.01, 0.04, 0.08]}], "between_the_densities": {"molecules_per_nm²_with_the_lowest_energy_per_molecule": {"rev-vdW-DF2": 3.93, "r²SCAN+rVV10": 3.93, "optB88-vdW": 5.24, "BEEF-vdW": 5.24}, "one_density_is_within_0.05_eV_of_the_lowest_in_every_method": true, "energy_of_each_added_molecule_eV": {"from 3.93 to 4.49 per nm²": {"rev-vdW-DF2": -0.2, "r²SCAN+rVV10": -0.3, "optB88-vdW": -0.3, "BEEF-vdW": 0.1}, "from 4.49 to 5.24 per nm²": {"rev-vdW-DF2": -0.4, "r²SCAN+rVV10": -0.4, "optB88-vdW": -0.6, "BEEF-vdW": 0.0}}, "note": "An added molecule's energy is a small difference between two layers, which magnifies their errors several times."}, "structure_of_one_layer": {"molecules_per_nm²": 4.49, "cell_Å": [[-9.488, -2.348, 0.0], [0.0, -4.695, 0.0], [0.0, 0.0, 30.0]], "atoms_Å": ["Ir -2.71 -3.13 1.00 held", "Ir -1.36 -3.91 3.21 held", "Ir 0.01 -4.71 5.43", "Ir -8.15 -3.10 7.72", "Ir 0.00 -3.13 1.00 held", "Ir -8.13 -6.26 3.21 held", "Ir -6.79 -2.35 5.44", "Ir -5.44 -3.12 7.62", "Ir -1.36 -0.78 1.00 held", "Ir 0.00 -1.57 3.21 held", "Ir -8.14 -4.69 5.43", "Ir -6.78 -5.46 7.59", "Ir -6.78 -5.48 1.00 held", "Ir -5.42 -1.57 3.21 held", "Ir -4.07 -2.35 5.43", "Ir -2.69 -3.13 7.60", "Ir -8.13 -3.13 1.00 held", "Ir -6.78 -3.91 3.21 held", "Ir -5.41 -4.70 5.44", "Ir -4.07 -5.48 7.72", "Ir -5.42 -3.13 1.00 held", "Ir -4.07 -3.91 3.21 held", "Ir -2.72 -4.71 5.43", "Ir -1.38 -0.79 7.60", "Ir -4.07 -5.48 1.00 held", "Ir -2.71 -1.57 3.21 held", "Ir -1.36 -2.35 5.42", "Ir -0.03 -3.12 7.62", "O -4.28 -0.91 9.73", "C -4.48 -2.17 10.24", "C -5.04 -2.17 11.66", "C -5.49 -3.56 12.09", "C -5.88 -3.64 13.56", "H -3.57 -2.82 10.15", "H -5.27 -2.76 9.58", "H -4.25 -1.80 12.34", "H -5.88 -1.46 11.71", "H -6.34 -3.86 11.45", "H -4.68 -4.27 11.87", "H -5.01 -3.41 14.21", "H -6.24 -4.64 13.83", "H -6.68 -2.92 13.81", "O -8.35 -2.99 9.73", "C -8.50 -1.72 10.24", "C -9.13 -1.72 11.63", "C -10.56 -2.27 11.65", "C -11.20 -2.17 13.03", "H -9.25 -1.09 9.57", "H -7.56 -1.12 10.17", "H -8.48 -2.31 12.31", "H -9.11 -0.67 12.00", "H -11.16 -1.71 10.91", "H -10.55 -3.31 11.29", "H -10.63 -2.75 13.78", "H -12.23 -2.55 13.02", "H -11.23 -1.12 13.38"]}, "run_times": ["rev-vdW-DF2 relaxation of a molecule in VASP, with the learned potential PET-MAD-S choosing the steps, 2 runs (15 atoms): 256 to 331 s each on 32 vCPUs (AMD EPYC).", "single points of a molecule in VASP, in rev-vdW-DF2, optB88-vdW, BEEF-vdW (15 atoms): 272 s on 32 vCPUs (AMD EPYC).", "single points of a molecule in VASP, in r²SCAN+rVV10 (15 atoms): 201 s on 32 vCPUs (AMD EPYC).", "rev-vdW-DF2 relaxation of a molecule in VASP, with the learned potential PET-MAD-S choosing the steps (2 atoms): 160 s on 8 vCPUs (AMD EPYC).", "single points of a molecule in VASP, in rev-vdW-DF2, optB88-vdW, BEEF-vdW (2 atoms): 206 s on 8 vCPUs (AMD EPYC).", "single points of a molecule in VASP, in r²SCAN+rVV10 (2 atoms): 183 s on 8 vCPUs (AMD EPYC).", "search over packings with the learned potential PET-MAD-S and D3, 2 runs (26 to 30 atoms): 102 to 140 s each on 16 vCPUs (AMD EPYC, Intel Xeon).", "rev-vdW-DF2 relaxation in VASP, with the learned potential PET-MAD-S choosing the steps, 14 runs (12 to 30 atoms): 331 to 1,521 s each on 16 vCPUs (AMD EPYC, Intel Xeon).", "single points in VASP, in rev-vdW-DF2, optB88-vdW, BEEF-vdW, 7 runs (12 to 30 atoms): 1,022 to 1,963 s each on 16 vCPUs (AMD EPYC, Intel Xeon).", "single points in VASP, in r²SCAN+rVV10, 6 runs (12 to 56 atoms): 1,012 to 6,420 s each on 32 vCPUs (AMD EPYC, Intel Xeon).", "single points in VASP, in rev-vdW-DF2, with spin, 2 runs (26 to 30 atoms): 526 to 608 s each on 16 vCPUs (AMD EPYC, Intel Xeon).", "search over packings with the learned potential PET-MAD-S and D3 (56 atoms): 232 s on 32 vCPUs (Intel Xeon).", "rev-vdW-DF2 relaxation in VASP, with the learned potential PET-MAD-S choosing the steps, 3 runs (56 atoms): 1,220 to 1,608 s each on 32 vCPUs (AMD EPYC).", "single points in VASP, in rev-vdW-DF2, optB88-vdW, BEEF-vdW (56 atoms): 2,663 s on 32 vCPUs (AMD EPYC).", "single points in VASP, in rev-vdW-DF2, with spin (56 atoms): 942 s on 32 vCPUs (AMD EPYC)."]}